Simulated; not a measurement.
{"formula": "LaNiZn", "space_group": "Pnma", "property": "plasma frequency and Fermi velocity", "method": {"name": "r²SCAN", "program": "The DFT code and BoltzTraP2 26.3.1", "known_error": "In our tests on 28 metals, its plasma frequencies missed the measured ones by 13% in the median and were mostly too high, most of all in the magnets Fe and FeSn, at 1.7 and 2.6 times the measured."}, "notes": ["BoltzTraP2 interpolated the bands from 2720 irreducible k-points. The sums over the Fermi surface are at 300 K, without spin–orbit coupling. The plasma frequency is Drude's, unscreened. All electrons are taken to have one mean free path λ, which isn't calculated. Correlations that make electrons heavier are left out."], "structure": {"cell": {"a": 6.932, "b": 4.201, "c": 8.013}, "sites": [["La", "4c", 0.05, 0.25, 0.1829], ["Ni", "4c", 0.2651, 0.25, 0.8824], ["Zn", "4c", 0.128, 0.25, 0.5598]], "relaxed_in": "r²SCAN", "starting_structure": "a guess, made by putting other elements into another crystal's structure, and relaxing or resizing it with learned potentials"}, "values": {"plasma_frequency_eV": 3.66, "rms_fermi_velocity_1e5_m_per_s": 3.81, "resistivity_times_mean_free_path_1e-16_ohm_m2": 15.0, "lowest_plasma_frequency_eV": 2.74, "highest_plasma_frequency_eV": 4.42, "resistivity_times_mean_free_path_along_best_axis_1e-16_ohm_m2": 10.4, "resistivity_times_mean_free_path_along_worst_axis_1e-16_ohm_m2": 25.6}, "ground_state": {"method": "r²SCAN", "program": "dft", "energy_above_hull_meV_per_atom": 5, "magnetic_order": "none"}, "notes_on_the_results": {"notes": ["The plasma frequency is 4.42 eV along b, 3.63 along a and 2.74 along c, with a root mean square of 3.66. On their own k-mesh, these sums have 0.69 states per eV and atom at the Fermi level.", "The resistivity times λ is 10.4 × 10⁻¹⁶ Ω m² along b, 15.6 along a and 25.6 along c, with a harmonic mean of 15.0."]}, "run_times": {"this_property": ["r²SCAN single point with band energies, 11 runs (12 atoms, 200 k-points): from 16 s (bands at 69 k-points) to 98 s (bands at 1,050 k-points) on 16 vCPUs (Intel Xeon), summing to 8.3 min.", "BoltzTraP2, band interpolation and Boltzmann transport, 5 runs (12 atoms, 8 bands): from 2 s (69 irreducible k-points) to 48 s (2,720 irreducible k-points) on 4 vCPUs (AMD EPYC), summing to 63 s.", "Together these used 2.3 vCPU-hours."]}}